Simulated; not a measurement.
{"formula": "Zr2Mn5AlB2", "space_group": "P4/mbm", "property": "Bader charges", "method": {"name": "r²SCAN, with Bader's analysis of the density", "program": "our DFT code", "known_error": "In our tests on over 100 crystals, our DFT code's and VASP's mean charges of an element differed by 0.01 e in the median, and by about 0.3 e at most, in perchlorates, where our DFT code's match a calculation with all the electrons."}, "notes": ["Sites are numbered by element in the order of the structure's list, and are given only where an element's atoms differ by 0.05 e or more.", "A Bader charge is not an oxidation state: in a salt it's usually smaller, and in an alloy it also counts how the atoms share the space.", "Our own script averages the atoms' charges, and gives any maximum of the density on a bond between two like atoms of a non-metal or metalloid to those atoms.", "Electrons between the atoms, as in an electride, count as an atom's unless the density has a maximum there.", "The remaining notes are on the crystal's structure and ground state.", "r²SCAN can give a metal moments that are too large, or that the real one lacks, and can choose the wrong order."], "structure": {"cell": {"a": 8.917, "c": 3.219}, "sites": [["Zr", "4g", 0.172, 0.672, 0], ["Mn", "2c", 0, 0.5, 0.5], ["Mn", "8j", 0.0686, 0.2225, 0.5], ["Al", "2a", 0, 0, 0], ["B", "4g", 0.3818, 0.8818, 0]], "relaxed_in": "r²SCAN", "starting_structure": "a guess, made by putting other elements into a known structure and scaling its cell"}, "values": {"mean_charges_e": {"Zr": 1.44, "Mn": -0.18, "Al": 0.41, "B": -1.2}, "charges_of_unlike_sites_e": {"Mn1": -0.02, "Mn2": -0.22}, "mean_basin_volumes_Å3": {"Zr": 13.2, "Mn": 13.4, "Al": 13.0, "B": 10.7}}, "ground_state": {"method": "r²SCAN", "program": "our DFT code", "energy_above_hull_meV_per_atom": 102, "magnetic_order": "ferromagnetic"}, "run_times": {"this_property": ["Our DFT code, r²SCAN single point with Bader charges (20 atoms, 320 k-points, spin-polarised): 69 s on 16 vCPUs (Intel Xeon)."]}}